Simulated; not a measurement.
{"material": "R-3m LiPb(11-20) on Imma Zn₂SnO₄(010) [spinel (110)]", "family": "metals on semiconductors and insulators", "design": {"substrate": "Zn2SnO4", "film": "LiPb", "fit": 1}, "method": "One abrupt interface between two stoichiometric slabs in vacuum, at 0 K, with the film strained to the substrate. Indices are on the axes of each space group's standard setting. Each crystal was relaxed beforehand in r²SCAN+rVV10 in VASP. The learned potential PET-MAD ranked its faces and endings, and with D3 chose the arrangement, and but for magnetic metals and some other magnets set the film's thinning and inner displacements and each slab's far face, which DFT holds as they are. r²SCAN+rVV10 in our DFT code (PAW, 480 eV, dipole correction) relaxed up to 6 Å on each side of the interface, and the same atoms of each slab alone, for up to three pairs of endings. The values are those of the pair with the highest work of separation less the cost of its two cuts, which is the potential's less what the bare slabs gain in DFT. Band edges are those of the unstrained bulk crystals in HSE06, plus any spin–orbit shift from r²SCAN in VASP, lined up by the atoms' potentials in each slab's middle, and followed to the interface along any field there.", "check_against_measurements": {"summary": "The barriers were compared with published measurements on 249 pairs, whatever face was measured and with a pair's two barriers related by its measured gap, and were 0.45 eV off for electrons and 0.53 for holes (root mean square), with the largest misses on wide gaps. Their differences between two substrates under one metal beat predicting none, though for electrons only narrowly without the gaps of over 5 eV, but those between two metals on one substrate didn't: they were 0.44 eV off against 0.38, though 70% of those measured at 0.2 eV or more had the right sign. The works were compared with those of 62 pairs, mostly from liquid drops on ceramics or glass and then raised by 28% (the median by which the solid metals' calculated surface energies exceed their liquids' measured surface tensions), and were 0.76 J/m² too high on average, most of all on nitrides, SiC and diamond, and their differences were worse than predicting none (1.04 against 0.54 J/m²). The dipole is unchecked. Where two metals' barriers were calculated to differ by 0.65 eV or more, the measured difference was typically a third of that, so a ranking of metals is the calculation's, and may not hold in real contacts. The 25 electron barriers that were calculated at 0.6 eV or less, with 1.5 eV or more for holes, were 0.5 eV too low on average. About a fifth of the library was added after this comparison: most of its magnets, ordered alloys and semimetals, every crystal of over 24 atoms, and those with Pr, Nd or a noble gas. Eleven electron barriers with those metals, seven of them Cr's, were then 0.77 eV off, or 0.43 without Cr on BN, which was 2.2 eV too low. Three more were stopped unfinished.", "properties": {"electron barrier": {"bar": "missed, with an error in a change of substrate of 0.63 eV, against a bar of 0.40 and 1.31 for predicting no change", "least_change_taken_as_resolved": "0.65 eV"}, "hole barrier": {"bar": "missed, with an error in a change of substrate of 0.80 eV, against a bar of 0.40 and 1.71 for predicting no change", "least_change_taken_as_resolved": "0.8 eV"}}, "failed": {"a barrier's change between two metals on one substrate": "an error of 0.44 eV, against a bar of 0.40 and 0.38 for predicting no change", "work of separation": "an error in a change of 1.04 J/m², against a bar of 0.45 and 0.54 for predicting no change"}}, "known_limit": "Against measurements of liquid metals on crystals with a gap, this method's works of separation did worse than predicting no change. They are those of ideal, clean faces, and can be many times the measured ones, above all on diamond, SiC and nitrides. Our DFT code often warns that a k-mesh, which is shifted off Γ, lacks the crystal's symmetry. For 107 bulk crystals with that warning, the HSE06 gaps were within 0.1 eV of VASP's. Its effect on the slabs is untested.", "warnings": ["Zn₂SnO₄ is a small ordered cell, which stands for a crystal whose mixed atoms are usually disordered. Its gap and band edges may differ from a random one's by a few tenths of an eV.", "Nothing tests how far the two crystals would react in time, or whether this interface could be grown. Other faces, endings or oxygen contents can give very different values."], "caution": "Some of these results are doubtful; see the notes after them.", "substrate": {"formula": "Zn2SnO4", "space_group": "Imma", "lattice_lengths_A": [5.984, 6.236, 8.66], "face": "(010)", "cells_in_the_ending": 1, "outer_planes_before_relaxing": "Sn₂O₄, Zn₄O₄ at 1.7 Å", "on_the_relaxed_bare_face": "each element's outermost atom lies at a depth of 0.0 Å for O, 0.2 Å for Sn and 1.5 Å for Zn", "hse06_gap_eV": 2.82, "r2scan_rvv10_gap_without_spin_orbit_coupling_eV": 1.53, "spin_orbit_coupling_included": true, "bare_ionisation_energy_eV": 7.07, "bare_electron_affinity_eV": 4.25}, "film": {"formula": "LiPb", "space_group": "R-3m", "lattice_lengths_A": [4.973, 4.973, 6.115], "face": "(11-20)", "cells_in_the_ending": 1, "outer_planes_before_relaxing": "LiPb, LiPb at 2.5 Å", "on_the_relaxed_bare_face": "each element's outermost atom lies at a depth of 0.0 Å for Li and 0.1 Å for Pb", "note": "The lattice lengths are the unstrained crystal's, and the bare levels the strained film's.", "bare_work_function_eV": 3.84}, "fit": "3 cells of LiPb(11-20) on 1 of Zn₂SnO₄(010), with [2-201] along [100], in 51.8 Å² and 142 atoms; the film is strained by +0.2% and −1.8% in the plane and +1.0% along its normal", "values": {"electron_barrier_eV": 0.03, "hole_barrier_eV": 2.79, "work_of_separation_J_per_m2": 2.1, "shortest_distance_across_A": 1.79, "interface_dipole_eV": -0.44}, "standard_errors": {"electron_barrier_eV": 0.2, "hole_barrier_eV": 0.2, "interface_dipole_eV": 0.2}, "definitions": {"electron_barrier_eV": "The substrate's conduction edge less the Fermi level.", "hole_barrier_eV": "The Fermi level less the substrate's valence edge.", "work_of_separation_J_per_m2": "The energy to part the interface into two relaxed slabs, with the film still strained.", "shortest_distance_across_A": "The shortest distance between an atom of the substrate and one of the film.", "interface_dipole_eV": "How far joining raises the film's levels against the substrate's, from where a common vacuum level puts them.", "standard_errors": "Rough allowances for tied endings, a field in a slab, charge in r²SCAN's bands or a semimetal's gap on the k-mesh. They aren't statistical, and leave out the method's own error."}, "search": ["the learned potential PET-MAD, with D3's dispersion, relaxed 32 placings of 2 pairs of endings, and has a work of separation of 2.17 J/m² for this one", "Zn₂SnO₄ ends, before relaxing and in one cell of its face, in Sn₂O₄, Zn₄O₄ at 1.7 Å", "LiPb ends, before relaxing and in one cell of its face, in LiPb, LiPb at 2.5 Å", "Zn₂SnO₄'s indices are on its ordered cell's axes, and its (010) is the (110) face of its parent spinel"], "other_endings": ["in the same DFT with Zn₂SnO₄ ending in Zn₄O₄, Sn₂O₄ at 1.6 Å, which ranks 0.95 J/m² behind: electron barrier 0.02 eV, hole barrier 2.79 eV, dipole −0.52 eV and work of separation 1.16 J/m², with a bare ionisation energy of 7.15 eV for Zn₂SnO₄ and Li–O nearest across (its joined cell's furthest atom, of Li, moved 1.29 Å; less sure, for charge in r²SCAN's own bands and a rearranged joined cell)"], "bonding": "shortest distance across 1.79 Å (Li–O, the film's atom first); contacts within 1.17 times their covalent radii and 0.7 Å of both atoms' shortest: Li–O 11.6 per nm² at 1.79–1.97 Å, Pb–O 3.9 per nm² at 2.29–2.34 Å, Pb–Sn 3.9 per nm² at 3.01–3.31 Å", "structure": {"cell_A": [[5.984, 0.0, 0.0], [0.0, 8.66, 0.0], [0.0, 0.0, 50.4]], "symbols": "Zn Zn Zn Zn O O O O O O Sn Sn O O Zn Zn Zn Zn O O O O O O Sn Sn O O Zn Zn Zn Zn O O O O O O Sn Sn O O Zn Zn Zn Zn O O O O O O Sn Sn O O Zn Zn Zn Zn O O O O O O Sn Sn O O Zn Zn Zn Zn O O O O O O Sn Sn O O Zn Zn Zn Zn O O O O O O Sn Sn O O Zn Zn Zn Zn O O O O O O Sn Sn O O Li Pb Li Pb Li Pb Li Pb Li Pb Li Pb Li Pb Li Pb Li Pb Li Pb Li Pb Li Pb Li Pb Li Pb Li Pb", "substrate_atoms": 112, "positions_from_the_learned_potential_A": [[1.5, 6.5, 7.49], [4.49, 6.49, 7.49], [0.0, 3.57, 7.69], [2.99, 0.75, 7.69], [1.45, 8.42, 7.25], [1.54, 4.57, 7.26], [4.53, 8.42, 7.26], [4.45, 4.57, 7.25], [2.99, 6.36, 8.8], [0.0, 6.63, 8.81], [2.99, 4.29, 8.65], [0.0, 0.03, 8.65], [2.99, 2.26, 8.83], [5.98, 2.07, 8.83], [4.49, 2.16, 10.35], [1.5, 2.16, 10.35], [2.99, 7.51, 10.38], [0.0, 5.48, 10.38], [4.38, 4.27, 10.29], [4.59, 0.06, 10.29], [1.6, 4.27, 10.29], [1.39, 0.06, 10.29], [5.98, 2.04, 11.77], [2.99, 2.29, 11.77], [0.0, 0.0, 11.85], [2.99, 4.33, 11.85], [0.0, 6.62, 11.96], [2.99, 6.37, 11.96], [1.5, 6.49, 13.41], [4.49, 6.49, 13.41], [0.0, 3.11, 13.41], [2.99, 1.22, 13.41], [1.4, 8.65, 13.41], [1.59, 4.34, 13.41], [4.59, 8.65, 13.41], [4.39, 4.34, 13.41], [2.99, 6.37, 14.86], [5.98, 6.62, 14.86], [2.99, 4.33, 14.97], [5.98, 0.0, 14.97], [2.99, 2.29, 15.08], [5.98, 2.04, 15.08], [4.49, 2.16, 16.53], [1.5, 2.16, 16.53], [2.99, 7.44, 16.53], [0.0, 5.55, 16.53], [4.39, 4.32, 16.53], [4.59, 0.01, 16.53], [1.59, 4.32, 16.53], [1.4, 0.01, 16.53], [0.0, 2.04, 17.98], [2.99, 2.29, 17.98], [0.0, 0.0, 18.09], [2.99, 4.33, 18.09], [5.98, 6.62, 18.19], [2.99, 6.37, 18.19], [1.5, 6.49, 19.65], [4.49, 6.49, 19.65], [5.98, 3.11, 19.65], [2.99, 1.22, 19.65], [1.4, 8.65, 19.65], [1.59, 4.34, 19.65], [4.59, 8.65, 19.65], [4.39, 4.34, 19.65], [2.99, 6.37, 21.1], [5.98, 6.62, 21.1], [2.99, 4.33, 21.21], [0.0, 0.0, 21.21], [2.99, 2.29, 21.31], [0.0, 2.04, 21.31], [4.49, 2.16, 22.76], [1.5, 2.16, 22.76], [2.99, 7.44, 22.76], [0.0, 5.55, 22.76], [4.39, 4.32, 22.76], [4.59, 0.01, 22.76], [1.59, 4.32, 22.76], [1.4, 0.01, 22.76], [0.0, 2.04, 24.22], [2.99, 2.29, 24.22], [0.0, 0.0, 24.32], [2.99, 4.33, 24.32], [0.0, 6.62, 24.43], [2.99, 6.37, 24.43], [1.49, 6.49, 25.86], [4.49, 6.49, 25.86], [0.01, 3.1, 25.86], [2.99, 1.19, 25.82], [1.39, 8.64, 25.91], [1.58, 4.36, 25.88], [4.59, 8.64, 25.9], [4.4, 4.35, 25.88], [2.98, 6.39, 27.32], [5.98, 6.6, 27.39], [2.99, 4.35, 27.41], [0.01, 8.63, 27.46], [2.96, 2.3, 27.44], [0.0, 2.03, 27.56], [4.46, 2.18, 28.82], [1.54, 2.14, 28.93], [2.93, 7.49, 28.92], [0.04, 5.53, 29.02], [4.41, 4.34, 28.96], [4.55, 0.04, 28.99], [1.64, 4.31, 29.0], [1.31, 8.64, 29.09], [0.32, 2.07, 30.64], [3.14, 2.29, 30.27], [5.78, 0.14, 30.68], [3.04, 4.35, 30.55], [0.02, 5.6, 31.02], [3.0, 6.5, 30.63], [3.52, 7.0, 43.15], [4.51, 1.23, 43.14], [5.51, 8.44, 40.6], [2.52, 8.44, 40.69], [3.51, 6.99, 38.14], [4.51, 1.22, 38.14], [5.49, 8.3, 35.7], [2.48, 8.4, 35.66], [4.54, 6.46, 31.69], [4.23, 1.08, 33.41], [1.52, 1.23, 43.15], [2.52, 4.12, 43.14], [3.51, 2.67, 40.6], [0.52, 2.67, 40.69], [1.52, 1.22, 38.14], [2.52, 4.11, 38.14], [3.35, 2.59, 35.9], [0.31, 2.54, 35.46], [2.01, 1.69, 31.52], [2.66, 3.89, 33.48], [5.51, 4.11, 43.15], [0.52, 7.0, 43.14], [1.52, 5.56, 40.6], [4.51, 5.56, 40.69], [5.51, 4.11, 38.14], [0.52, 6.99, 38.14], [1.42, 5.51, 35.68], [4.46, 5.52, 35.53], [5.93, 3.74, 31.31], [1.46, 6.74, 32.34]], "relaxed_positions_A": [[1.5, 6.5, 7.49], [4.49, 6.49, 7.49], [0.0, 3.57, 7.69], [2.99, 0.75, 7.69], [1.45, 8.42, 7.25], [1.54, 4.57, 7.26], [4.53, 8.42, 7.26], [4.45, 4.57, 7.25], [2.99, 6.36, 8.8], [0.0, 6.63, 8.81], [2.99, 4.29, 8.65], [0.0, 0.03, 8.65], [2.99, 2.26, 8.83], [5.98, 2.07, 8.83], [4.49, 2.16, 10.35], [1.5, 2.16, 10.35], [2.99, 7.51, 10.38], [0.0, 5.48, 10.38], [4.38, 4.27, 10.29], [4.59, 0.06, 10.29], [1.6, 4.27, 10.29], [1.39, 0.06, 10.29], [5.98, 2.04, 11.77], [2.99, 2.29, 11.77], [0.0, 0.0, 11.85], [2.99, 4.33, 11.85], [0.0, 6.62, 11.96], [2.99, 6.37, 11.96], [1.5, 6.49, 13.41], [4.49, 6.49, 13.41], [0.0, 3.11, 13.41], [2.99, 1.22, 13.41], [1.4, 8.65, 13.41], [1.59, 4.34, 13.41], [4.59, 8.65, 13.41], [4.39, 4.34, 13.41], [2.99, 6.37, 14.86], [5.98, 6.62, 14.86], [2.99, 4.33, 14.97], [5.98, 0.0, 14.97], [2.99, 2.29, 15.08], [5.98, 2.04, 15.08], [4.49, 2.16, 16.53], [1.5, 2.16, 16.53], [2.99, 7.44, 16.53], [0.0, 5.55, 16.53], [4.39, 4.32, 16.53], [4.59, 0.01, 16.53], [1.59, 4.32, 16.53], [1.4, 0.01, 16.53], [0.0, 2.04, 17.98], [2.99, 2.29, 17.98], [0.0, 0.0, 18.09], [2.99, 4.33, 18.09], [5.98, 6.62, 18.19], [2.99, 6.37, 18.19], [1.5, 6.49, 19.65], [4.49, 6.49, 19.65], [5.98, 3.11, 19.65], [2.99, 1.22, 19.65], [1.4, 8.65, 19.65], [1.59, 4.34, 19.65], [4.59, 8.65, 19.65], [4.39, 4.34, 19.65], [2.99, 6.37, 21.1], [5.98, 6.62, 21.1], [2.99, 4.33, 21.21], [0.0, 0.0, 21.21], [2.99, 2.29, 21.31], [0.0, 2.04, 21.31], [4.49, 2.16, 22.76], [1.5, 2.16, 22.76], [2.99, 7.44, 22.76], [0.0, 5.55, 22.76], [4.39, 4.32, 22.76], [4.59, 0.01, 22.76], [1.59, 4.32, 22.76], [1.4, 0.01, 22.76], [0.0, 2.04, 24.22], [2.99, 2.29, 24.22], [0.0, 0.0, 24.32], [2.99, 4.33, 24.32], [0.0, 6.62, 24.43], [2.99, 6.37, 24.43], [1.49, 6.49, 25.88], [4.49, 6.5, 25.88], [0.01, 3.11, 25.87], [2.99, 1.18, 25.84], [1.39, 8.64, 25.9], [1.59, 4.35, 25.87], [4.6, 8.64, 25.89], [4.4, 4.35, 25.87], [2.99, 6.39, 27.31], [5.98, 6.6, 27.39], [3.0, 4.35, 27.42], [0.0, 8.63, 27.47], [2.98, 2.31, 27.43], [0.02, 2.03, 27.55], [4.49, 2.2, 28.85], [1.56, 2.12, 28.92], [2.93, 7.5, 28.94], [0.05, 5.52, 29.04], [4.42, 4.34, 28.95], [4.54, 0.05, 28.97], [1.66, 4.32, 28.99], [1.3, 8.63, 29.08], [0.28, 2.07, 30.59], [3.13, 2.29, 30.24], [5.74, 0.13, 30.7], [3.05, 4.36, 30.55], [0.05, 5.58, 31.02], [3.04, 6.5, 30.63], [3.17, 6.77, 43.18], [4.16, 1.0, 43.17], [5.16, 8.21, 40.64], [2.17, 8.21, 40.72], [3.17, 6.77, 38.18], [4.16, 0.99, 38.18], [5.47, 8.35, 35.74], [2.42, 8.39, 35.65], [4.56, 6.44, 31.7], [4.16, 1.08, 33.45], [1.17, 1.0, 43.18], [2.17, 3.89, 43.17], [3.17, 2.44, 40.64], [0.18, 2.44, 40.72], [1.17, 0.99, 38.18], [2.17, 3.88, 38.18], [3.39, 2.65, 35.92], [0.33, 2.53, 35.47], [1.99, 1.68, 31.5], [2.63, 3.91, 33.5], [5.16, 3.89, 43.18], [0.18, 6.77, 43.17], [1.17, 5.33, 40.64], [4.17, 5.33, 40.72], [5.16, 3.88, 38.18], [0.18, 6.77, 38.18], [1.48, 5.55, 35.69], [4.53, 5.65, 35.31], [5.94, 3.73, 31.38], [1.49, 6.74, 32.37]], "largest_force_eV_per_A": 0.064}, "notes_on_the_results": {"warnings": ["The Fermi level has reached r²SCAN's own conduction band, whose carriers hold it back, so the barriers are less sure. The edges are read just behind the relaxed atoms.", "The joined cell has rearranged, moving an atom of Li in LiPb by 2.0 Å, and another search could end elsewhere.", "The crystals have begun to react or mix, and the values include that. These atoms have lost at least half of their shortest bonds to their own crystal, and are bonded to the other: 1 O of Zn₂SnO₄ (from Sn to Li) and 2 Li of LiPb (from Pb to O).", "In the joined cell, through much of the slab of LiPb, some distances between neighbours have changed by about 0.3 Å beyond any strain, so it may no longer have the structure that is named."]}, "run_times": ["structure search with the learned potential PET-MAD and D3 (142 atoms): 386 s on 16 vCPUs (AMD EPYC).", "r²SCAN+rVV10 potentials and edges of a bulk crystal in our DFT code (14 atoms): 10 s on 16 vCPUs (AMD EPYC).", "HSE06 band edges of a bulk crystal in our DFT code (14 atoms): 15 s on 16 vCPUs (AMD EPYC).", "r²SCAN+rVV10 relaxation of a slab in our DFT code, 5 runs (30 to 142 atoms): 29 to 478 s each on 16 vCPUs (AMD EPYC, Intel Xeon).", "r²SCAN+rVV10 single point of a slab in our DFT code, 5 runs (30 to 142 atoms): 23 to 374 s each on 16 vCPUs (AMD EPYC, Intel Xeon)."]}